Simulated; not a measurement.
{"material": "I4/mmm BaO₂(001) on Pm-3m PbTiO₃(100)", "family": "junctions of semiconductors and insulators", "design": {"substrate": "PbTiO3 Pm-3m", "film": "BaO2", "fit": 1}, "method": "One abrupt interface between two stoichiometric slabs in vacuum, at 0 K, with the film strained to the substrate. Indices are on the axes of each space group's standard setting. Each crystal was relaxed beforehand in r²SCAN+rVV10 in VASP. The learned potential PET-MAD ranked its faces and endings, and with D3 chose the arrangement, and but for magnetic metals and some other magnets set the film's thinning and inner displacements and each slab's far face, which DFT holds as they are. r²SCAN+rVV10 in our DFT code (PAW, 480 eV, dipole correction) relaxed up to 6 Å on each side of the interface, and the same atoms of each slab alone, for up to three pairs of endings. The values are those of the pair with the highest work of separation less the cost of its two cuts, which is the potential's less what the bare slabs gain in DFT. Band edges are those of the unstrained bulk crystals in HSE06, plus any spin–orbit shift from r²SCAN in VASP, lined up by the atoms' potentials in each slab's middle, and followed to the interface along any field there.", "check_against_measurements": {"summary": "The valence offsets were compared with published measurements on 103 pairs, whatever face was measured, and the conduction offsets on 40, many of them derived from measured gaps. They were 0.91 and 0.93 eV off (root mean square). Half of the valence offsets were within 0.38 eV, but 19 missed by over 1 eV, and the worst by 3.9 eV. Sorted afterwards, those with a face that is said to be made neutral by a partly filled plane, or with a warning of a field, did no better than predicting no change, and those with a gap of over 6 eV were about 1.2 eV off. The work and the dipole are unchecked. About a fifth of the library was added after this comparison: most of its magnets, ordered alloys and semimetals, every crystal of over 24 atoms, and those with Pr, Nd or a noble gas.", "properties": {"valence offset": {"bar": "missed, with a mean error in a change of 0.92 eV, against a bar of 0.35 and 1.76 for predicting no change", "least_change_taken_as_resolved": "0.95 eV"}, "conduction offset": {"bar": "missed, with a mean error in a change of 0.70 eV, against a bar of 0.35 and 1.42 for predicting no change", "least_change_taken_as_resolved": "0.95 eV"}}}, "known_limit": "Our DFT code often warns that a k-mesh, which is shifted off Γ, lacks the crystal's symmetry. For 107 bulk crystals with that warning, the HSE06 gaps were within 0.1 eV of VASP's. Its effect on the slabs is untested.", "warnings": ["Nothing tests how far the two crystals would react in time, or whether this interface could be grown. Other faces, endings or oxygen contents can give very different values."], "substrate": {"formula": "PbTiO3", "space_group": "Pm-3m", "lattice_lengths_A": [3.93, 3.93, 3.93], "face": "(100)", "cells_in_the_ending": 1, "outer_planes_before_relaxing": "TiO₂, PbO at 2.0 Å", "on_the_relaxed_bare_face": "each element's outermost atom lies at a depth of 0.0 Å for O, 0.1 Å for Ti and 1.8 Å for Pb", "hse06_gap_eV": 2.71, "r2scan_rvv10_gap_without_spin_orbit_coupling_eV": 1.91, "spin_orbit_coupling_included": true, "bare_ionisation_energy_eV": 6.32, "bare_electron_affinity_eV": 3.61}, "film": {"formula": "BaO2", "space_group": "I4/mmm", "lattice_lengths_A": [3.79, 3.79, 6.813], "face": "(001)", "cells_in_the_ending": 1, "outer_planes_before_relaxing": "O, Ba at 0.7 Å, O at 1.5 Å", "on_the_relaxed_bare_face": "each element's outermost atom lies at a depth of 0.0 Å for O and 0.8 Å for Ba", "note": "The lattice lengths are the unstrained crystal's, and the bare levels the strained film's.", "hse06_gap_eV": 3.86, "r2scan_rvv10_gap_without_spin_orbit_coupling_eV": 2.68, "spin_orbit_coupling_included": true, "bare_ionisation_energy_eV": 5.63, "bare_electron_affinity_eV": 1.77}, "fit": "1 cell of BaO₂(001) on 1 of PbTiO₃(100), with [010] along [010], in 15.4 Å² and 43 atoms; the film is strained by +3.7% and +3.7% in the plane and −1.4% along its normal", "values": {"valence_offset_eV": 0.14, "conduction_offset_eV": 1.29, "work_of_separation_J_per_m2": 1.77, "shortest_distance_across_A": 2.01, "interface_dipole_eV": -0.55, "alignment": "between types I and II, as the two valence edges are nearly level"}, "standard_errors": {}, "definitions": {"valence_offset_eV": "The film's valence edge less the substrate's.", "conduction_offset_eV": "The film's conduction edge less the substrate's.", "work_of_separation_J_per_m2": "The energy to part the interface into two relaxed slabs, with the film still strained.", "shortest_distance_across_A": "The shortest distance between an atom of the substrate and one of the film.", "interface_dipole_eV": "How far joining raises the film's levels against the substrate's, from where a common vacuum level puts them."}, "search": ["the learned potential PET-MAD, with D3's dispersion, relaxed 32 placings of 2 pairs of endings, and has a work of separation of 1.71 J/m² for this one", "PbTiO₃ ends, before relaxing and in one cell of its face, in TiO₂, PbO at 2.0 Å", "BaO₂ ends, before relaxing and in one cell of its face, in O, Ba at 0.7 Å, O at 1.5 Å"], "other_endings": ["in the same DFT with PbTiO₃ ending in PbO, TiO₂ at 2.0 Å, which ranks 0.93 J/m² behind: valence offset −0.43 eV, conduction offset +0.72 eV, dipole +0.00 eV and work of separation 0.84 J/m², with a bare ionisation energy of 5.20 eV for PbTiO₃ and O–Pb nearest across (its joined cell's furthest atom, of Pb, moved 0.30 Å)"], "bonding": "shortest distance across 2.01 Å (O–Ti, the film's atom first); contacts within 1.17 times their covalent radii and 0.7 Å of both atoms' shortest: O–Ti 6.5 per nm² at 2.01 Å, Ba–O 25.9 per nm² at 2.96–3.12 Å", "structure": {"cell_A": [[3.93, 0.0, 0.0], [0.0, 3.93, 0.0], [0.0, 0.0, 51.2]], "symbols": "Pb O Ti O O Pb O Ti O O Pb O Ti O O Pb O Ti O O Pb O Ti O O O Ba O O Ba O O Ba O O Ba O O Ba O O Ba O", "substrate_atoms": 25, "positions_from_the_learned_potential_A": [[0.44, 0.05, 6.83], [1.83, 1.96, 6.81], [2.09, 1.99, 8.68], [3.89, 1.93, 8.73], [1.84, 3.92, 8.69], [0.21, 0.03, 10.74], [1.88, 1.95, 10.71], [1.96, 1.96, 12.67], [0.0, 1.96, 12.67], [1.96, 0.0, 12.67], [0.0, 0.0, 14.63], [1.96, 1.96, 14.63], [1.96, 1.96, 16.6], [0.0, 1.96, 16.6], [1.96, 0.0, 16.6], [0.0, 0.0, 18.56], [1.96, 1.96, 18.56], [1.93, 2.05, 20.5], [0.02, 1.89, 20.53], [1.99, 3.88, 20.51], [3.88, 0.23, 22.52], [1.99, 1.86, 22.5], [1.92, 2.07, 24.42], [0.02, 1.89, 24.44], [1.99, 3.87, 24.55], [3.93, 0.18, 44.39], [1.96, 2.14, 43.63], [0.0, 0.19, 42.89], [1.96, 2.16, 41.05], [3.93, 0.19, 40.31], [1.97, 2.16, 39.57], [0.01, 0.2, 37.7], [1.97, 2.16, 36.95], [0.01, 0.2, 36.21], [1.97, 2.16, 34.34], [0.01, 0.2, 33.59], [1.97, 2.16, 32.85], [0.01, 0.2, 30.98], [1.97, 2.14, 30.25], [0.0, 0.22, 29.49], [1.96, 2.44, 27.68], [0.0, 3.92, 26.74], [1.99, 1.74, 26.4]], "relaxed_positions_A": [[0.44, 0.05, 6.83], [1.83, 1.96, 6.81], [2.09, 1.99, 8.68], [3.89, 1.93, 8.73], [1.84, 3.92, 8.69], [0.21, 0.03, 10.74], [1.88, 1.95, 10.71], [1.96, 1.96, 12.67], [0.0, 1.96, 12.67], [1.96, 0.0, 12.67], [0.0, 0.0, 14.63], [1.96, 1.96, 14.63], [1.96, 1.96, 16.6], [0.0, 1.96, 16.6], [1.96, 0.0, 16.6], [0.0, 0.0, 18.56], [1.96, 1.96, 18.56], [1.94, 2.05, 20.51], [0.01, 1.9, 20.52], [1.98, 3.89, 20.51], [3.9, 0.22, 22.53], [1.98, 1.87, 22.5], [1.94, 2.07, 24.42], [0.01, 1.9, 24.42], [1.98, 3.87, 24.56], [3.93, 0.18, 44.39], [1.96, 2.14, 43.63], [-0.0, 0.19, 42.89], [1.96, 2.16, 41.05], [3.92, 0.18, 40.31], [1.97, 2.16, 39.57], [0.01, 0.19, 37.7], [1.97, 2.16, 36.95], [0.01, 0.19, 36.21], [1.97, 2.16, 34.34], [0.01, 0.19, 33.59], [1.97, 2.16, 32.85], [0.01, 0.19, 30.98], [1.97, 2.14, 30.28], [0.0, 0.24, 29.5], [1.96, 2.45, 27.68], [-0.0, 3.94, 26.78], [1.98, 1.75, 26.41]], "largest_force_eV_per_A": 0.053}, "notes_on_the_results": {"warnings": ["In the slab of BaO₂, the elements' potentials have shifted from the bulk's by amounts that differ by 0.33 eV, and their mean places its edges."]}, "run_times": ["structure search with the learned potential PET-MAD and D3 (43 atoms): 180 s on 16 vCPUs (AMD EPYC).", "r²SCAN+rVV10 potentials and edges of a bulk crystal in our DFT code, 2 runs (3 to 5 atoms): 4 to 7 s each on 16 vCPUs (AMD EPYC, Intel Xeon).", "HSE06 band edges of a bulk crystal in our DFT code, 2 runs (3 to 5 atoms): 5 to 8 s each on 16 vCPUs (AMD EPYC).", "r²SCAN+rVV10 relaxation of a slab in our DFT code, 5 runs (18 to 43 atoms): 33 to 104 s each on 16 vCPUs (AMD EPYC, Intel Xeon).", "r²SCAN+rVV10 single point of a slab in our DFT code, 5 runs (18 to 43 atoms): 7 to 38 s each on 16 vCPUs (AMD EPYC)."]}